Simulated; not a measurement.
{"series": "Ordered monolayers: C–H* + R–C≡CH → C–CH=CHR*; diamond(111), with one H on each top C atom; 3.65 molecules per nm²", "what_changes": "the tail", "about": "These values are gathered from the members' own records, and the series may have further members that aren't given here. A pair of members is compared in the methods that have both. The methods disagree on it if two put it in opposite orders, each by more than any stated margin, and it's otherwise too close to tell if one is within that margin. Signs are counted likewise. A percentage is null where the mean size is within the margin. Agreement between methods doesn't show that they're right.", "quantities": [{"quantity": "the energy of the equation, per molecule, in eV", "methods_and_checks": ["Plane-wave PAW DFT in VASP 6.6.1, at 0 K with no vibrations. rev-vdW-DF2 relaxed the structures, and r²SCAN+rVV10, optB88-vdW and BEEF-vdW are single points on those. These calculations missed our marks against measured monolayers, as their changes of work function are off by 69 to 87%, mostly too negative, and their energies are unchecked. A second, harder search of 55 random layers found a packing over 0.1 eV lower for 3 of them, by up to 0.3 eV (16%). It moved their changes of work function, which depend strongly on the packing, by about 0.14 eV (12%) on average, and by up to 1.6 eV."], "members": [{"member": "R = butyl", "rev-vdW-DF2": -1.48, "r²SCAN+rVV10": -1.55, "optB88-vdW": -1.58, "BEEF-vdW": -1.12}, {"member": "R = octyl", "rev-vdW-DF2": -1.83, "r²SCAN+rVV10": -1.89, "optB88-vdW": -2.05, "BEEF-vdW": -1.43}, {"member": "R = 1H,1H,2H,2H-perfluorodecyl", "rev-vdW-DF2": -1.82, "r²SCAN+rVV10": -2.11, "optB88-vdW": -2.33, "BEEF-vdW": -1.69}, {"member": "R = dodecyl", "rev-vdW-DF2": -2.13, "r²SCAN+rVV10": -2.19, "optB88-vdW": -2.5, "BEEF-vdW": -1.66}, {"member": "R = octadecyl", "rev-vdW-DF2": -2.64, "r²SCAN+rVV10": -2.72, "optB88-vdW": -3.23, "BEEF-vdW": -2.04}], "agreement": {"margin": 0.1, "all methods": {"on_each_member's_sign": {"agree": 5, "disagree": 0}, "on_each_pair's_order": {"agree": 8, "disagree": 0, "too_close_to_tell": 2}}, "r²SCAN+rVV10 against rev-vdW-DF2": {"on_each_member's_sign": {"agree": 5, "disagree": 0}, "on_each_pair's_order": {"agree": 8, "disagree": 0, "too_close_to_tell": 2}, "mean_difference": -0.112, "mean_absolute_difference_as_percent_of_the_mean_size": 5.7, "mean_absolute_difference_in_changes_between_members_as_percent_of_their_mean_size": 18.3}, "optB88-vdW against rev-vdW-DF2": {"on_each_member's_sign": {"agree": 5, "disagree": 0}, "on_each_pair's_order": {"agree": 9, "disagree": 0, "too_close_to_tell": 1}, "mean_difference": -0.358, "mean_absolute_difference_as_percent_of_the_mean_size": 18.1, "mean_absolute_difference_in_changes_between_members_as_percent_of_their_mean_size": 48.3}, "BEEF-vdW against rev-vdW-DF2": {"on_each_member's_sign": {"agree": 5, "disagree": 0}, "on_each_pair's_order": {"agree": 8, "disagree": 0, "too_close_to_tell": 2}, "mean_difference": 0.392, "mean_absolute_difference_as_percent_of_the_mean_size": 19.8, "mean_absolute_difference_in_changes_between_members_as_percent_of_their_mean_size": 39.9}}}, {"quantity": "the change of work function, in eV", "methods_and_checks": ["Plane-wave PAW DFT in VASP 6.6.1, at 0 K with no vibrations. rev-vdW-DF2 relaxed the structures, and r²SCAN+rVV10, optB88-vdW and BEEF-vdW are single points on those. These calculations missed our marks against measured monolayers, as their changes of work function are off by 69 to 87%, mostly too negative, and their energies are unchecked. A second, harder search of 55 random layers found a packing over 0.1 eV lower for 3 of them, by up to 0.3 eV (16%). It moved their changes of work function, which depend strongly on the packing, by about 0.14 eV (12%) on average, and by up to 1.6 eV."], "members": [{"member": "R = butyl", "rev-vdW-DF2": -0.47, "r²SCAN+rVV10": -0.43, "optB88-vdW": -0.44, "BEEF-vdW": -0.44}, {"member": "R = octyl", "rev-vdW-DF2": -0.44, "r²SCAN+rVV10": -0.4, "optB88-vdW": -0.42, "BEEF-vdW": -0.42}, {"member": "R = 1H,1H,2H,2H-perfluorodecyl", "rev-vdW-DF2": 1.35, "r²SCAN+rVV10": 1.41, "optB88-vdW": 1.38, "BEEF-vdW": 1.39}, {"member": "R = dodecyl", "rev-vdW-DF2": -0.48, "r²SCAN+rVV10": -0.43, "optB88-vdW": -0.45, "BEEF-vdW": -0.45}, {"member": "R = octadecyl", "rev-vdW-DF2": -0.48, "r²SCAN+rVV10": -0.43, "optB88-vdW": -0.45, "BEEF-vdW": -0.45}], "agreement": {"margin": 0.3, "all methods": {"on_each_member's_sign": {"agree": 5, "disagree": 0}, "on_each_pair's_order": {"agree": 4, "disagree": 0, "too_close_to_tell": 6}}, "r²SCAN+rVV10 against rev-vdW-DF2": {"on_each_member's_sign": {"agree": 5, "disagree": 0}, "on_each_pair's_order": {"agree": 4, "disagree": 0, "too_close_to_tell": 6}, "mean_difference": 0.048, "mean_absolute_difference_as_percent_of_the_mean_size": 7.5, "mean_absolute_difference_in_changes_between_members_as_percent_of_their_mean_size": 1.4}, "optB88-vdW against rev-vdW-DF2": {"on_each_member's_sign": {"agree": 5, "disagree": 0}, "on_each_pair's_order": {"agree": 4, "disagree": 0, "too_close_to_tell": 6}, "mean_difference": 0.028, "mean_absolute_difference_as_percent_of_the_mean_size": 4.3, "mean_absolute_difference_in_changes_between_members_as_percent_of_their_mean_size": 0.5}, "BEEF-vdW against rev-vdW-DF2": {"on_each_member's_sign": {"agree": 5, "disagree": 0}, "on_each_pair's_order": {"agree": 4, "disagree": 0, "too_close_to_tell": 6}, "mean_difference": 0.03, "mean_absolute_difference_as_percent_of_the_mean_size": 4.7, "mean_absolute_difference_in_changes_between_members_as_percent_of_their_mean_size": 1.1}}}]}